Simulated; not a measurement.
{"property": "segregation of a dopant, solute or vacancy to a planar fault", "host": "Mo", "host_structure": "bcc", "fault": "top of the slip by 1/2[1 -1 1] on (1 1 0)", "guest": "Ru on a site of Mo", "series": ["Guests on sites of Mo at the top of the slip by 1/2[1 -1 1] on (1 1 0) in bcc Mo"], "definition": "A segregation energy is that of the cell with the guest at a site, less that with it at the reference, 10.1 Å from the fault's middle. A negative one means that the fault binds the guest. The crystal has slipped by 0.50 of the vector, where its energy is highest, so a negative one lowers the barrier to slip.", "method": "r²SCAN, with plane waves and PAW, in a fixed periodic cell of 120 sites, in which the faults lie 22 Å apart and the guest 8.9 Å from its images. The learned potential PET-MAD, which knows no charge, relaxed 15 starts, with the guest or its neighbours pushed off each site. r²SCAN relaxed every atom, from each ideal site, keeping each start's symmetry, with each atomic plane's centre held sideways. The plane waves faded out smoothly about a cutoff of 450 eV, with Gaussian smearing of 0.2 eV, and energies are taken to zero width. It was relaxed on 4×3×1 k-points, and its energy is on 7×6×2 (generalised). The DFT code's search for lower electronic states ran on each final structure, on the coarser mesh, and included magnetic ones. PBEsol and RPBE repeated the main sites as single points on r²SCAN's structures, at 360 and 360 eV. The structures were scaled by 0.993 for PBEsol and 1.008 for RPBE, which brings the pure host to that functional's own volume. There is no spin–orbit coupling, and no vibration or temperature. Neighbours are listed out to 3.33 Å, or to 1.22 times the nearest one's distance if that is more.", "known_errors": "These segregation energies haven't been checked against measurements. Wider or longer cells, or denser k-meshes, moved the energies of ten substitutional solutes in nonmagnetic elemental metals by 0.005 eV (5%) on average, and at most by 0.02. Larger cells weren't tried in compounds. A search with three times the starts and no symmetry changed one of 13 cases drawn at random, none of them an interstitial, by over 0.01 eV. That was Ni in TiN, by 0.06, which can leave its site in several directions. A metal's expansion is an estimate, corrected by the finer mesh's stress and a guessed stiffness, and can differ by 0.05 Å from its relaxed structure's.", "segregation_energy_on_the_site_nearest_the_fault's_middle_eV": {"r2SCAN": -0.537, "PBEsol": -0.526, "RPBE": -0.51}, "agreement": "The methods agree on the sign. They span 0.027, or 5% of their mean size.", "sites": [{"height_ang": -1.21, "segregation_energy_eV": {"r2SCAN": -0.537, "PBEsol": -0.526, "RPBE": -0.51}, "r2SCAN": {"without_the_guest": {"neighbours_ang": "2 Mo at 2.723, 4 Mo at 2.729, 2 Mo at 2.787, 2 Mo at 3.145, 2 Mo at 3.151", "bader_charge_e": -0.01}, "neighbours_ang": "2 Mo at 2.636, 1 Mo at 2.726, 1 Mo at 2.737, 2 Mo at 2.756, 2 Mo at 2.806, 2 Mo at 3.047, 2 Mo at 3.088", "move_off_the_site_ang": 0.11, "bader_charge_e": -0.84, "segregation_on_the_coarser_mesh_eV": -0.528}}, {"height_ang": -3.44, "segregation_energy_eV": {"r2SCAN": -0.181, "PBEsol": -0.168, "RPBE": -0.163}, "r2SCAN": {"without_the_guest": {"neighbours_ang": "4 Mo at 2.723, 4 Mo at 2.729, 4 Mo at 3.146, 2 Mo at 3.151", "bader_charge_e": 0.0}, "neighbours_ang": "4 Mo at 2.742, 4 Mo at 2.748, 2 Mo at 3.091, 4 Mo at 3.117", "move_off_the_site_ang": 0.01, "bader_charge_e": -0.85, "segregation_on_the_coarser_mesh_eV": -0.166}}, {"height_ang": -5.66, "segregation_energy_eV": {"r2SCAN": -0.02}, "r2SCAN": {"without_the_guest": {"neighbours_ang": "2 Mo at 2.723, 6 Mo at 2.729, 2 Mo at 3.146, 4 Mo at 3.152", "bader_charge_e": 0.0}, "neighbours_ang": "3 Mo at 2.740, 5 Mo at 2.746, 2 Mo at 3.109, 4 Mo at 3.121", "move_off_the_site_ang": 0.0, "bader_charge_e": -0.86, "segregation_on_the_coarser_mesh_eV": -0.011}}, {"height_ang": -7.89, "segregation_energy_eV": {"r2SCAN": -0.004}, "r2SCAN": {"without_the_guest": {"neighbours_ang": "8 Mo at 2.729, 6 Mo at 3.151", "bader_charge_e": 0.0}, "neighbours_ang": "4 Mo at 2.742, 4 Mo at 2.748, 4 Mo at 3.115, 2 Mo at 3.120", "move_off_the_site_ang": 0.0, "bader_charge_e": -0.86, "segregation_on_the_coarser_mesh_eV": -0.005}}, {"height_ang": -10.11, "role": "the reference", "stands_at_eV": 0.0, "r2SCAN": {"without_the_guest": {"neighbours_ang": "8 Mo at 2.729, 6 Mo at 3.151", "bader_charge_e": 0.0}, "neighbours_ang": "4 Mo at 2.743, 4 Mo at 2.748, 6 Mo at 3.117", "move_off_the_site_ang": 0.0, "bader_charge_e": -0.86}}], "change_in_the_fault's_energy_for_each_percent_of_those_sites_mJ_per_m2": {"about": "It's an estimate for dilute guests spread at random, with no segregation. One part sums the energies on the 6 atomic planes of Mo nearest the fault, and is uncertain by about 0.7, from the reference alone. The other is from the fault's own stress, as each per cent changes the lattice by −0.039%, taken as alike along all axes.", "r2SCAN": -34.5, "its_parts": {"from_the_sites": -33.6, "from_the_lattice": -0.9}}, "relaxation_volume_at_the_reference_from_the_cell's_pressure_r2SCAN_ang3": -1.9, "clean_fault_r2SCAN": {"energy_mJ_per_m2": 1555, "expansion_along_the_normal_ang": 0.18, "volume_for_each_site_ang3": 15.77}, "perfect_crystal_r2SCAN": {"space_group": "Im-3m (229)", "unstrained_cell_to_which_the_indices_refer": {"a_ang": 3.151, "b_ang": 3.151, "c_ang": 3.151, "alpha": 90.0, "beta": 90.0, "gamma": 90.0}, "bulk_modulus_at_fixed_shape_and_sites_GPa": 272}, "structures_r2SCAN": {"about": "The atoms are those nearest the guest, in Å from it, with z along the fault's normal.", "cell_ang": [[7.277, -5.145, 0.0], [1.819, 10.291, 0.0], [0.455, -1.286, 22.457]], "at_a_height_of_-1.21_ang": ["Ru 0.000 0.000 0.000", "Mo 0.923 1.291 -2.106", "Mo -0.920 -1.295 -2.105", "Mo -0.909 2.566 0.147", "Mo 0.912 -2.576 0.147", "Mo 2.753 -0.015 0.132", "Mo -2.753 0.004 0.130", "Mo 1.351 -0.024 2.458", "Mo -1.352 0.022 2.459", "Mo -1.805 1.277 -2.096", "Mo 1.809 -1.281 -2.094", "Mo -1.788 -2.514 0.118", "Mo 1.791 2.514 0.117", "Mo 0.470 2.603 2.572", "Mo -0.467 -2.606 2.573", "Mo -2.267 2.551 2.540", "Mo 2.272 -2.553 2.534", "Mo 0.002 -0.001 -4.323", "Mo 0.003 3.850 -2.098", "Mo -0.001 -3.854 -2.099", "Mo 3.636 1.282 -2.102", "Mo -3.635 -1.286 -2.102", "Mo -3.633 2.573 0.098", "Mo 3.180 2.567 2.535", "Mo -3.176 -2.575 2.535", "Mo 4.094 0.012 2.547", "Mo 0.450 -1.278 4.733", "Mo -0.448 1.274 4.735"], "at_the_reference": ["Ru 0.000 0.000 0.000", "Mo -0.917 -1.294 2.237", "Mo 0.914 1.295 2.237", "Mo 0.916 -2.587 -0.001", "Mo -0.918 2.587 -0.001", "Mo 2.747 -0.001 -0.002", "Mo 0.915 1.296 -2.242", "Mo -0.917 -1.295 -2.242", "Mo -2.749 0.003 -0.001", "Mo 1.800 -1.273 2.203", "Mo -1.800 -2.543 -0.001", "Mo -1.801 1.274 2.202", "Mo 1.799 2.545 -0.001", "Mo 1.800 -1.272 -2.206", "Mo -1.801 1.273 -2.206", "Mo 0.000 -3.854 2.222", "Mo -0.001 0.001 -4.449", "Mo 3.633 1.285 2.223", "Mo -0.001 0.001 4.450", "Mo -0.001 3.855 2.223", "Mo -3.634 -1.284 2.223", "Mo 3.633 1.285 -2.227", "Mo -3.634 -1.283 -2.227", "Mo -0.001 -3.854 -2.227", "Mo -0.001 3.855 -2.227", "Mo 3.638 -2.571 -0.001"]}, "run_times": ["r²SCAN relaxation of the perfect crystal, in the DFT code (1 atoms): 13 s on 8 vCPUs (AMD EPYC).", "r²SCAN single points of the perfect crystal, in the DFT code (10 atoms): 82 s on 8 vCPUs (AMD EPYC).", "r²SCAN relaxations and single points along a slip, in the DFT code (10 atoms): 1,217 s on 16 vCPUs (AMD EPYC).", "a search of a guest's sites and forms on the learned potential PET-MAD (120 atoms): 28 s on 16 vCPUs (AMD EPYC).", "r²SCAN runs of the wide cell without a guest, in the DFT code, 2 runs (120 atoms): 382 to 1,211 s each on 16 vCPUs (AMD EPYC, Intel Xeon).", "r²SCAN relaxation and single point of a guest at one site, in the DFT code, 5 runs (120 atoms): 2,161 to 2,437 s each on 16 vCPUs (AMD EPYC).", "PBEsol search for the perfect crystal's volume, in the DFT code (1 atoms): 5 s on 8 vCPUs (AMD EPYC).", "PBEsol single points on r²SCAN's structures, in the DFT code, 3 runs (120 atoms): 731 to 769 s each on 16 vCPUs (AMD EPYC).", "RPBE search for the perfect crystal's volume, in the DFT code (1 atoms): 6 s on 8 vCPUs (AMD EPYC).", "RPBE single points on r²SCAN's structures, in the DFT code, 3 runs (120 atoms): 616 to 791 s each on 16 vCPUs (AMD EPYC)."]}